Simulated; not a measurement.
{"formula": "V9Mo", "space_group": "C2/m", "property": "orbital make-up of the electronic states", "method": {"name": "r²SCAN, with Löwdin's projections of the states", "program": "our DFT code", "known_error": "In our tests on 61 crystals, our DFT code and VASP agreed within 0.05 eV on a centre and 1 point on a share nine times in ten, but another choice of orbitals often changes a share by 10 to 60% of itself, and typically moves a centre by 0.1 eV, or by 0.3 for an early metal's d and 0.7 for a metal's p."}, "notes": ["Our DFT code projects the states on free atoms' orbitals, made orthogonal by Löwdin's method, and our own script averages over energy, so counts and shares are approximate.", "A shell's centre is the mean energy of the middle 80% of its filled states, over all its element's atoms, and its marks are the means around their 10% and 90% points. Its count includes its share of the bonds, so a formally empty shell has one too.", "Energies are from the Fermi level, and states are counted down to −17 eV. A shell may have gaps between its marks, so its centre is a mean and needn't be a level. Weight in a distant band can pull a mark far out, and the centre too.", "Densities of states are of both spins, and are converged to about 5%, except beside narrow peaks and in dips. Those at the Fermi level are averaged over about 0.1 eV, so beside a steep edge they take in its tail.", "The rest of the states lies in shells that aren't named, such as most elements' outer s, or in no orbital, as between the atoms. Most metals' empty p shells aren't projected on, so their neighbours' counts and shares take in part of that weight.", "The remaining notes are on the crystal's structure and ground state.", "r²SCAN can give a metal moments that are too large, or that the real one lacks, and can choose the wrong order."], "caution": "The crystal's structure or ground state is in some doubt; see the notes after the results.", "values": {"filled_shells": {"V 3d": {"electrons_per_atom": 4.0, "centre_eV": -1.45, "lower_mark_eV": -3.1, "upper_mark_eV": -0.3}, "Mo 4d": {"electrons_per_atom": 5.5, "centre_eV": -2.19, "lower_mark_eV": -3.5, "upper_mark_eV": -0.7}}, "mean_states_per_eV_per_atom_in_ranges_from_the_fermi_level": {"−1.5 to 0 eV": 1.63, "−0.3 to 0 eV": 1.44, "0 to 0.3 eV": 1.16, "0 to 1.5 eV": 0.75}, "shares_at_the_fermi_level_percent": {"V 3d": 83, "Mo 4d": 4, "the rest": 13}}, "structure": {"cell": {"a": 12.533, "b": 4.181, "c": 5.261, "beta": 98.81}, "sites": [["V", "2a", 0, 0, 0], ["V", "4i", 0.2018, 0, 0.3988], ["V", "4i", 0.2012, 0, 0.9021], ["V", "4i", 0.3981, 0, 0.8087], ["V", "4i", 0.3995, 0, 0.3021], ["Mo", "2c", 0, 0, 0.5]], "relaxed_in": "r²SCAN", "starting_structure": "a guess, made by putting other elements into another crystal's structure, and relaxing or resizing it with learned potentials"}, "ground_state": {"method": "r²SCAN", "program": "our DFT code", "energy_above_hull_meV_per_atom": 12, "magnetic_order": "antiferromagnetic", "kind_of_order_is_decided_in_this_method": false}, "notes_on_the_results": {"notes": ["Within 1.5 eV of the Fermi level the density of states, per eV and atom and averaged over about 0.1 eV, is highest (1.81) at −1.35 eV. It stays above half of that from −1.83 to +0.42 eV. Within 1.5 eV of the Fermi level it is lowest (0.47) at +0.85 eV.", "The remaining notes are on the crystal's structure and ground state.", "The magnetic order is undecided, since the lowest states are too close to rank with confidence."]}, "run_times": {"this_property": ["Our DFT code, r²SCAN single point with density of states (10 atoms, 567 k-points, 3,757-point k-mesh for the density of states, spin-polarised): 4.8 min on 16 vCPUs (AMD EPYC)."]}}